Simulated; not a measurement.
{"material": "Fm-3m CsF(110) on Fd-3m La₂Hf₂O₇(110)", "family": "junctions of semiconductors and insulators", "design": {"substrate": "La2Hf2O7", "film": "CsF", "fit": 1}, "method": "One abrupt interface between two stoichiometric slabs in vacuum, at 0 K, with the film strained to the substrate. Indices are on the axes of each space group's standard setting. Each crystal was relaxed beforehand in r²SCAN+rVV10 in VASP. The learned potential PET-MAD ranked its faces and endings, and with D3 chose the arrangement, and but for magnetic metals and some other magnets set the film's thinning and inner displacements and each slab's far face, which DFT holds as they are. r²SCAN+rVV10 in our DFT code (PAW, 480 eV, dipole correction) relaxed up to 6 Å on each side of the interface, and the same atoms of each slab alone, for up to three pairs of endings. The values are those of the pair with the highest work of separation less the cost of its two cuts, which is the potential's less what the bare slabs gain in DFT. Band edges are those of the unstrained bulk crystals in HSE06, plus any spin–orbit shift from r²SCAN in VASP, lined up by the atoms' potentials in each slab's middle, and followed to the interface along any field there.", "check_against_measurements": {"summary": "The valence offsets were compared with published measurements on 103 pairs, whatever face was measured, and the conduction offsets on 40, many of them derived from measured gaps. They were 0.91 and 0.93 eV off (root mean square). Half of the valence offsets were within 0.38 eV, but 19 missed by over 1 eV, and the worst by 3.9 eV. Sorted afterwards, those with a face that is said to be made neutral by a partly filled plane, or with a warning of a field, did no better than predicting no change, and those with a gap of over 6 eV were about 1.2 eV off. The work and the dipole are unchecked. About a fifth of the library was added after this comparison: most of its magnets, ordered alloys and semimetals, every crystal of over 24 atoms, and those with Pr, Nd or a noble gas.", "properties": {"valence offset": {"bar": "missed, with a mean error in a change of 0.92 eV, against a bar of 0.35 and 1.76 for predicting no change", "least_change_taken_as_resolved": "0.95 eV"}, "conduction offset": {"bar": "missed, with a mean error in a change of 0.70 eV, against a bar of 0.35 and 1.42 for predicting no change", "least_change_taken_as_resolved": "0.95 eV"}}}, "known_limit": "An outer plane is only partly filled on La₂Hf₂O₇(110) (which keeps O₂ of a plane of O₄). Such a face's bare levels may be far from a real surface's, and so may the line-up where the crystals hardly bond. The comparison with measurements didn't count these among its partly filled polar planes. Our DFT code often warns that a k-mesh, which is shifted off Γ, lacks the crystal's symmetry. For 107 bulk crystals with that warning, the HSE06 gaps were within 0.1 eV of VASP's. Its effect on the slabs is untested.", "warnings": ["Nothing tests whether the two crystals would react, or whether this interface could be grown. Other faces, endings or oxygen contents can give very different values."], "substrate": {"formula": "La2Hf2O7", "space_group": "Fd-3m", "lattice_lengths_A": [10.736, 10.736, 10.736], "face": "(110)", "cells_in_the_ending": 1, "outer_planes_before_relaxing": "O₂, LaHf at 0.3 Å, O₂ at 0.7 Å, La₂Hf₂O₆ at 2.2 Å", "hse06_gap_eV": 5.9, "r2scan_rvv10_gap_without_spin_orbit_coupling_eV": 4.76, "spin_orbit_coupling_included": true, "bare_ionisation_energy_eV": 6.67, "bare_electron_affinity_eV": 0.76}, "film": {"formula": "CsF", "space_group": "Fm-3m", "lattice_lengths_A": [5.951, 5.951, 5.951], "face": "(110)", "cells_in_the_ending": 1, "outer_planes_before_relaxing": "CsF, CsF at 2.1 Å", "note": "The lattice lengths are the unstrained crystal's, and the bare levels the strained film's.", "hse06_gap_eV": 7.35, "r2scan_rvv10_gap_without_spin_orbit_coupling_eV": 6.09, "spin_orbit_coupling_included": true, "bare_ionisation_energy_eV": 6.75, "bare_electron_affinity_eV": -0.6}, "fit": "3 cells of CsF(110) on 1 of La₂Hf₂O₇(110), with [1-1-2] along [1-10], in 81.5 Å² and 164 atoms; the film is strained by +4.2% and +4.2% in the plane and −3.5% along its normal", "values": {"valence_offset_eV": -1.49, "conduction_offset_eV": -0.05, "work_of_separation_J_per_m2": 0.64, "shortest_distance_across_A": 2.09, "interface_dipole_eV": -1.41, "alignment": "between types I and II, as the two conduction edges are nearly level"}, "standard_errors": {}, "definitions": {"valence_offset_eV": "The film's valence edge less the substrate's.", "conduction_offset_eV": "The film's conduction edge less the substrate's.", "work_of_separation_J_per_m2": "The energy to part the interface into two relaxed slabs, with the film still strained.", "shortest_distance_across_A": "The shortest distance between an atom of the substrate and one of the film.", "interface_dipole_eV": "How far joining raises the film's levels against the substrate's, from where a common vacuum level puts them."}, "search": ["the learned potential PET-MAD, with D3's dispersion, relaxed 32 placings, and has a work of separation of 0.66 J/m² for this one", "La₂Hf₂O₇ ends, before relaxing and in one cell of its face, in O₂, LaHf at 0.3 Å, O₂ at 0.7 Å, La₂Hf₂O₆ at 2.2 Å", "CsF ends, before relaxing and in one cell of its face, in CsF, CsF at 2.1 Å"], "other_endings": [], "bonding": "shortest distance across 2.09 Å (F–Hf, the film's atom first); contacts within 1.17 times their covalent radii and 0.7 Å of both atoms' shortest: F–Hf 1.2 per nm² at 2.09 Å, F–La 1.2 per nm² at 2.41 Å, Cs–O 6.1 per nm² at 3.10–3.41 Å, Cs–Hf 1.2 per nm² at 3.95 Å", "structure": {"cell_A": [[7.592, 0.0, 0.0], [0.0, 10.736, 0.0], [0.0, 0.0, 51.2]], "symbols": "O O La Hf O O La La Hf Hf O O O O O O O O O O La La Hf Hf O O O O La La Hf Hf O O O O O O O O O O La La Hf Hf O O O O La La Hf Hf O O O O O O O O O O La La Hf Hf O O O O La La Hf Hf O O O O O O O O O O La La Hf Hf O O O O La La Hf Hf O O O O O O O O La Hf O O Cs F Cs F Cs F Cs F Cs F Cs F Cs F Cs F Cs F Cs F Cs F Cs F Cs F Cs F Cs F Cs F Cs F Cs F Cs F Cs F Cs F Cs F Cs F Cs F Cs F Cs F Cs F", "substrate_atoms": 110, "positions_from_the_learned_potential_A": [[5.9, 8.11, 6.87], [1.69, 8.11, 6.86], [3.79, 9.57, 7.07], [7.59, 9.23, 7.21], [1.48, 0.01, 7.42], [6.12, 0.01, 7.42], [1.92, 6.7, 8.83], [5.67, 6.7, 8.83], [1.8, 1.2, 9.02], [5.79, 1.2, 9.02], [3.79, 8.3, 8.89], [0.0, 5.51, 8.97], [0.0, 2.12, 8.95], [3.8, 0.72, 8.7], [0.0, 8.55, 9.02], [3.8, 5.18, 8.94], [1.58, 10.7, 10.53], [2.26, 2.7, 10.39], [5.34, 2.7, 10.39], [6.01, 10.7, 10.53], [7.59, 4.04, 10.69], [3.8, 9.26, 10.93], [7.59, 9.32, 10.92], [3.79, 4.1, 10.71], [6.01, 8.07, 11.2], [5.35, 5.36, 11.21], [2.24, 5.36, 11.21], [1.58, 8.07, 11.2], [5.69, 1.34, 12.74], [1.9, 1.34, 12.74], [5.69, 6.71, 12.74], [1.9, 6.71, 12.74], [7.59, 2.68, 12.74], [3.8, 10.74, 12.74], [3.8, 7.57, 12.74], [0.0, 5.85, 12.74], [3.8, 3.16, 12.74], [0.0, 10.26, 12.74], [5.35, 5.37, 14.29], [6.03, 8.05, 14.29], [1.56, 8.05, 14.29], [2.24, 5.37, 14.29], [3.8, 9.39, 14.63], [0.0, 4.03, 14.63], [3.8, 4.03, 14.63], [0.0, 9.39, 14.63], [2.24, 2.68, 14.97], [1.56, 10.74, 14.97], [6.03, 10.74, 14.97], [5.35, 2.68, 14.97], [1.9, 6.71, 16.53], [5.69, 6.71, 16.53], [1.9, 1.34, 16.53], [5.69, 1.34, 16.53], [3.8, 8.05, 16.53], [0.0, 5.37, 16.53], [0.0, 2.2, 16.53], [3.8, 0.48, 16.53], [0.0, 8.53, 16.53], [3.8, 4.89, 16.53], [1.56, 0.0, 18.09], [2.24, 2.68, 18.09], [5.35, 2.68, 18.09], [6.03, 0.0, 18.09], [0.0, 4.03, 18.43], [3.8, 9.39, 18.43], [0.0, 9.39, 18.43], [3.8, 4.03, 18.43], [6.03, 8.05, 18.77], [5.35, 5.37, 18.77], [2.24, 5.37, 18.77], [1.56, 8.05, 18.77], [5.67, 1.43, 20.32], [1.93, 1.44, 20.3], [5.71, 6.66, 20.31], [1.89, 6.66, 20.31], [7.59, 2.73, 20.37], [3.8, 0.04, 20.3], [3.8, 7.56, 20.31], [0.0, 5.86, 20.29], [3.81, 3.18, 20.37], [7.57, 10.28, 20.32], [5.36, 5.35, 21.86], [6.03, 8.06, 21.83], [1.57, 8.07, 21.83], [2.25, 5.37, 21.86], [3.81, 9.24, 22.08], [7.56, 4.04, 22.44], [3.8, 4.12, 22.42], [7.59, 9.34, 22.15], [2.22, 2.74, 22.65], [1.62, 10.72, 22.47], [5.99, 10.71, 22.56], [5.34, 2.71, 22.73], [1.91, 6.79, 24.09], [5.7, 6.79, 24.2], [1.8, 1.21, 23.97], [5.78, 1.18, 24.09], [3.81, 8.35, 24.13], [0.02, 5.49, 24.14], [7.59, 2.14, 24.21], [3.77, 0.87, 24.43], [7.58, 8.55, 24.04], [3.8, 5.21, 24.16], [1.43, 10.7, 25.5], [6.12, 10.72, 25.7], [3.53, 9.73, 26.03], [7.58, 9.17, 25.98], [6.0, 7.93, 26.25], [1.77, 8.04, 26.13], [6.05, 10.38, 44.34], [3.54, 1.44, 44.15], [2.27, 10.39, 42.33], [7.32, 1.44, 42.48], [6.05, 10.38, 40.29], [0.99, 8.6, 40.23], [2.26, 10.38, 38.24], [7.32, 1.44, 38.24], [6.05, 10.38, 36.2], [0.99, 8.6, 36.2], [2.26, 10.38, 34.17], [4.79, 8.6, 34.17], [6.14, 10.31, 32.33], [0.92, 8.5, 32.05], [2.09, 10.37, 30.19], [7.39, 1.57, 30.26], [5.66, 0.06, 28.76], [0.32, 9.48, 28.03], [0.99, 3.23, 44.34], [6.07, 5.02, 44.15], [4.8, 3.23, 42.33], [2.25, 5.02, 42.48], [0.98, 3.23, 40.29], [3.52, 1.44, 40.23], [4.79, 3.23, 38.24], [2.26, 5.02, 38.24], [0.99, 3.23, 36.2], [3.52, 1.44, 36.2], [4.79, 3.23, 34.17], [7.32, 1.44, 34.17], [0.92, 3.42, 32.06], [3.68, 1.28, 32.1], [4.69, 3.33, 30.26], [2.23, 4.9, 29.81], [0.73, 2.82, 27.55], [3.19, 0.71, 27.71], [3.52, 6.8, 44.34], [1.01, 8.6, 44.15], [7.33, 6.81, 42.33], [4.79, 8.6, 42.48], [3.51, 6.81, 40.29], [6.05, 5.02, 40.23], [7.32, 6.81, 38.24], [4.79, 8.6, 38.24], [3.52, 6.81, 36.2], [6.05, 5.02, 36.2], [7.32, 6.81, 34.17], [2.26, 5.02, 34.17], [3.5, 6.83, 32.04], [6.0, 5.12, 32.06], [7.43, 6.79, 29.53], [4.43, 8.43, 29.73], [3.9, 6.23, 27.8], [6.18, 4.54, 28.26]], "relaxed_positions_A": [[5.9, 8.11, 6.87], [1.69, 8.11, 6.86], [3.79, 9.57, 7.07], [7.59, 9.23, 7.21], [1.48, 0.01, 7.42], [6.12, 0.01, 7.42], [1.92, 6.7, 8.83], [5.67, 6.7, 8.83], [1.8, 1.2, 9.02], [5.79, 1.2, 9.02], [3.79, 8.3, 8.89], [0.0, 5.51, 8.97], [0.0, 2.12, 8.95], [3.8, 0.72, 8.7], [0.0, 8.55, 9.02], [3.8, 5.18, 8.94], [1.58, 10.7, 10.53], [2.26, 2.7, 10.39], [5.34, 2.7, 10.39], [6.01, 10.7, 10.53], [7.59, 4.04, 10.69], [3.8, 9.26, 10.93], [7.59, 9.32, 10.92], [3.79, 4.1, 10.71], [6.01, 8.07, 11.2], [5.35, 5.36, 11.21], [2.24, 5.36, 11.21], [1.58, 8.07, 11.2], [5.69, 1.34, 12.74], [1.9, 1.34, 12.74], [5.69, 6.71, 12.74], [1.9, 6.71, 12.74], [7.59, 2.68, 12.74], [3.8, 10.74, 12.74], [3.8, 7.57, 12.74], [0.0, 5.85, 12.74], [3.8, 3.16, 12.74], [0.0, 10.26, 12.74], [5.35, 5.37, 14.29], [6.03, 8.05, 14.29], [1.56, 8.05, 14.29], [2.24, 5.37, 14.29], [3.8, 9.39, 14.63], [0.0, 4.03, 14.63], [3.8, 4.03, 14.63], [0.0, 9.39, 14.63], [2.24, 2.68, 14.97], [1.56, 10.74, 14.97], [6.03, 10.74, 14.97], [5.35, 2.68, 14.97], [1.9, 6.71, 16.53], [5.69, 6.71, 16.53], [1.9, 1.34, 16.53], [5.69, 1.34, 16.53], [3.8, 8.05, 16.53], [0.0, 5.37, 16.53], [0.0, 2.2, 16.53], [3.8, 0.48, 16.53], [0.0, 8.53, 16.53], [3.8, 4.89, 16.53], [1.56, 0.0, 18.09], [2.24, 2.68, 18.09], [5.35, 2.68, 18.09], [6.03, 0.0, 18.09], [0.0, 4.03, 18.43], [3.8, 9.39, 18.43], [0.0, 9.39, 18.43], [3.8, 4.03, 18.43], [6.03, 8.05, 18.77], [5.35, 5.37, 18.77], [2.24, 5.37, 18.77], [1.56, 8.05, 18.77], [5.67, 1.43, 20.32], [1.93, 1.44, 20.3], [5.7, 6.66, 20.32], [1.89, 6.66, 20.32], [7.59, 2.73, 20.38], [3.8, 0.04, 20.31], [3.8, 7.57, 20.32], [0.0, 5.87, 20.3], [3.81, 3.19, 20.37], [7.57, 10.28, 20.33], [5.36, 5.35, 21.87], [6.03, 8.06, 21.84], [1.56, 8.06, 21.85], [2.25, 5.37, 21.87], [3.81, 9.26, 22.09], [7.57, 4.04, 22.44], [3.8, 4.12, 22.42], [7.59, 9.33, 22.15], [2.22, 2.74, 22.65], [1.61, 10.71, 22.48], [6.0, 10.7, 22.58], [5.34, 2.71, 22.73], [1.91, 6.79, 24.11], [5.7, 6.8, 24.2], [1.81, 1.21, 23.96], [5.78, 1.19, 24.08], [3.81, 8.33, 24.13], [0.01, 5.5, 24.16], [7.6, 2.15, 24.2], [3.78, 0.85, 24.4], [7.58, 8.56, 24.06], [3.79, 5.18, 24.18], [1.42, 10.71, 25.5], [6.11, 10.75, 25.71], [3.57, 9.72, 26.02], [7.58, 9.2, 25.98], [5.96, 7.99, 26.26], [1.76, 8.05, 26.16], [6.05, 10.36, 44.27], [3.53, 1.41, 44.09], [2.26, 10.36, 42.27], [7.31, 1.41, 42.42], [6.04, 10.36, 40.23], [0.98, 8.57, 40.16], [2.25, 10.36, 38.17], [7.31, 1.41, 38.17], [6.05, 10.36, 36.14], [0.99, 8.57, 36.14], [2.25, 10.36, 34.11], [4.78, 8.57, 34.11], [6.13, 10.29, 32.29], [0.92, 8.5, 32.06], [2.08, 10.36, 30.17], [7.37, 1.54, 30.25], [5.64, 0.03, 28.77], [0.3, 9.51, 28.03], [0.99, 3.2, 44.27], [6.06, 4.99, 44.09], [4.79, 3.2, 42.27], [2.25, 4.99, 42.42], [0.98, 3.2, 40.23], [3.51, 1.42, 40.16], [4.78, 3.2, 38.17], [2.25, 4.99, 38.17], [0.99, 3.2, 36.14], [3.52, 1.41, 36.14], [4.78, 3.2, 34.11], [7.31, 1.41, 34.11], [0.91, 3.43, 31.99], [3.68, 1.26, 32.07], [4.69, 3.32, 30.24], [2.28, 4.97, 29.86], [0.67, 2.68, 27.45], [3.19, 0.66, 27.71], [3.52, 6.78, 44.27], [1.0, 8.57, 44.09], [7.32, 6.78, 42.27], [4.78, 8.57, 42.42], [3.51, 6.78, 40.23], [6.04, 5.0, 40.16], [7.31, 6.78, 38.17], [4.78, 8.57, 38.17], [3.52, 6.78, 36.14], [6.05, 4.99, 36.14], [7.31, 6.78, 34.11], [2.25, 4.99, 34.11], [3.49, 6.82, 31.98], [5.98, 5.07, 32.09], [7.46, 6.79, 29.39], [4.44, 8.41, 29.74], [3.91, 6.21, 27.77], [6.21, 4.5, 28.26]], "largest_force_eV_per_A": 0.031}, "run_times": ["structure search with the learned potential PET-MAD and D3 (164 atoms): 362 s on 16 vCPUs (AMD EPYC).", "r²SCAN+rVV10 potentials and edges of a bulk crystal in our DFT code, 2 runs (2 to 22 atoms): 6 to 9 s each on 16 vCPUs (AMD EPYC).", "HSE06 band edges of a bulk crystal in our DFT code (22 atoms): 20 s on 60 vCPUs (AMD EPYC).", "HSE06 band edges of a bulk crystal in our DFT code (2 atoms): 6 s on 16 vCPUs (AMD EPYC).", "r²SCAN+rVV10 relaxation of a slab in our DFT code, 3 runs (54 to 164 atoms): 74 to 346 s each on 16 vCPUs (AMD EPYC, Intel Xeon).", "r²SCAN+rVV10 single point of a slab in our DFT code, 3 runs (54 to 164 atoms): 18 to 205 s each on 16 vCPUs (AMD EPYC, Intel Xeon)."]}